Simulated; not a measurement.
{"title": "Zn (adatom) + Al (top layer) → Zn (top layer) + Al (adatom), on AlN(10-10)", "sort": "incorporation of an adatom", "process": "epitaxy on AlN from the vapour, or its doping, pretreatment or contamination", "equation": "Zn (adatom) + Al (top layer) → Zn (top layer) + Al (adatom)", "surface": "AlN(10-10): the unreconstructed m-plane. It is clean.", "series": [{"series": "incorporation of an adatom, as the dopant changes (its sublattice: cation sites; crystal: AlN; face: (10-10); cover: none)", "what_changes": "the dopant", "here": "Zn"}, {"series": "incorporation of an adatom, as the crystal changes (dopant: Zn; its sublattice: cation sites; face: (10-10); cover: none)", "what_changes": "the crystal", "here": "AlN"}, {"series": "incorporation of an adatom, as the face changes (dopant: Zn; its sublattice: cation sites; crystal: AlN; cover: none)", "what_changes": "the face", "here": "(10-10)"}], "method": {"slab": "The slab has 6 atomic layers, and was built at the bulk's r²SCAN+rVV10 lattice constants. Its lowest two layers are held, as is the underside's ending of H. The top's reconstruction and cover were chosen, and weren't tested against others. For this record DFT relaxed all but the 48 held atoms of the slab's 113 (Al₄₈ZnN₄₈H₁₆), in a periodic cell of 12.42 by 9.95 Å at 90° (1.23 nm²) that is 22.5 Å high.", "dft": "Plane-wave PAW DFT in our DFT code, with a cutoff of 510 eV (around which the plane waves fade out), a 2×2 mesh of k-points shifted from Γ by 0.5 and 0.5 of a step, Gaussian smearing of 0.02 eV and a dipole correction. Structures were converged on r²SCAN+rVV10's own forces, to 0.03 eV/Å unless a doubt says otherwise, by our optimiser, in which a learned potential only chooses the next point. Each energy is then a single point with a search for lower electronic states, magnetic ones included. The values in HSE06-D3(BJ), rev-vdW-DF2, RPBE and ωB97M-V are such single points on r²SCAN+rVV10's structures, and not those methods' own minima or saddles. RPBE has no dispersion term, so can put a state that dispersion binds, as it does a large adsorbed molecule, far too high.", "search": "Where a state's sites or forms were searched, that was done with the potential PET-MAD (PET-MAD-S 1.6, learned from r²SCAN without spin), with D3(BJ) added. DFT relaxed the lowest few, and its lowest is given, passing over any that were seen to have split or swapped atoms. A lower form may exist."}, "known_errors": ["This sort of energy hasn't been checked against measurements.", "On our structures, mostly of non-metals, VASP's single points repeated 133 of r²SCAN+rVV10's barriers to 0.008 eV on average (1% of their mean size), and 159 reaction energies to 0.012 eV (1%). A finer k-mesh moved such values by under 0.01 eV on average (under 1%), and by 0.17 eV at most.", "Energies are electronic ones, extrapolated to no smearing, with no zero-point, thermal or entropy terms and no spin–orbit coupling. They hold for this slab and coverage, and the slab's size wasn't varied for this case."], "values": [{"quantity": "incorporation energy", "definition": "The change in energy as an adatom of Zn and one Al atom of the top layer swap roles, which is negative where that is favoured. Each adatom is in the lowest place that was found near the site, other than those in which it enters the lattice, which can be lower. No path between the two was calculated.", "eV": {"r²SCAN+rVV10": 1.56, "HSE06-D3(BJ)": 1.53, "rev-vdW-DF2": 1.56, "RPBE": 1.66, "ωB97M-V": 1.42}, "agreement": "The slab's 4 methods with dispersion agree on the sign, and span 0.14 eV, or 9% of r²SCAN+rVV10's value. RPBE, without dispersion, has the same sign as r²SCAN+rVV10."}], "notes": ["HSE06-D3(BJ)'s values are less sure, since the program warned of the state “Zn in the top layer, and the Al atom that it displaced as an adatom nearby” (dispersion reference change)."], "states": {"about": "All of these are r²SCAN+rVV10's, unless a key names another method. An atom's number is its place in the cell, and a bonded neighbour is any atom within about 1.3 times the sum of the covalent radii, which at a saddle can be a mere contact. A slab's gap and edges are those of the whole thin slab at its k-points, surface states and underside included, so they aren't the material's own. Those points omit Γ, so they can overstate even the slab's gap, and serve only to compare states. The dipole is the whole cell's, and is positive where its positive end is on top.", "each": [{"state": "Zn as an adatom", "formula": "Al₄₈ZnN₄₈H₁₆", "forms_relaxed_by_dft": 3, "bonded_neighbours_Å": {"Zn113": "N15 2.06, Al3 2.52, Al20 2.98, Al19 2.98", "Al2": "N6 1.76, N23 1.84, N22 1.84"}, "bader_charges_e": {"Zn113": -0.03, "Al2": 2.43}, "gap_eV": {"r²SCAN+rVV10": 2.61, "HSE06-D3(BJ)": 3.09}, "band_edges_from_the_vacuum_eV": {"r²SCAN+rVV10": {"highest_filled": -5.1, "lowest_empty": -2.49}, "HSE06-D3(BJ)": {"highest_filled": -5.29, "lowest_empty": -2.2}}, "dipole_e_Å": 0.95, "positions_Å": "Al2 4.67 2.59 13.53; Al3 7.76 2.59 13.77; N6 4.66 4.34 13.72; N15 7.76 -0.67 13.78; Al19 6.19 -0.04 12.93; Al20 9.33 -0.04 12.93; N22 3.11 1.85 12.89; N23 6.23 1.86 12.88; Zn113 7.76 0.64 15.37"}, {"state": "Zn in the top layer, and the Al atom that it displaced as an adatom nearby", "formula": "Al₄₈ZnN₄₈H₁₆", "forms_relaxed_by_dft": 8, "bonded_neighbours_Å": {"Al113": "N6 1.79, Al26 3.04, Al27 3.05, Al10 3.09", "Zn2": "N23 1.92, N22 1.92, N6 1.97"}, "bader_charges_e": {"Al113": 0.86, "Zn2": 1.08}, "gap_eV": {"r²SCAN+rVV10": 2.28, "HSE06-D3(BJ)": 2.98}, "band_edges_from_the_vacuum_eV": {"r²SCAN+rVV10": {"highest_filled": -5.56, "lowest_empty": -3.28}, "HSE06-D3(BJ)": {"highest_filled": -5.95, "lowest_empty": -2.97}}, "dipole_e_Å": 1.04, "positions_Å": "Zn2 4.66 2.52 13.58; N6 4.66 4.47 13.86; Al10 4.66 7.58 13.56; N22 3.02 1.84 12.84; N23 6.29 1.84 12.84; Al26 3.07 4.94 12.91; Al27 6.24 4.94 12.92; Al113 4.65 5.18 15.50"}]}, "run_times": ["relaxations with the learned potential PET-MAD and D3(BJ), 2 runs (113 atoms): 84 to 148 s each on 8 vCPUs (Intel Xeon).", "r²SCAN+rVV10 relaxation in our DFT code, with the learned potential PET-MAD choosing the steps, 13 runs (113 atoms): 37 to 611 s each on 16 vCPUs (AMD EPYC, Intel Xeon).", "r²SCAN+rVV10 single point in our DFT code, with a search for lower electronic states, 13 runs (113 atoms): 148 to 1,985 s each on 16 vCPUs (AMD EPYC, Intel Xeon).", "rev-vdW-DF2 single point in our DFT code, with a search for lower electronic states, 2 runs (113 atoms): 50 to 51 s each on 16 vCPUs (AMD EPYC).", "RPBE single point in our DFT code, with a search for lower electronic states, 2 runs (113 atoms): 35 to 55 s each on 16 vCPUs (AMD EPYC).", "HSE06-D3(BJ) single point in our DFT code, with a search for lower electronic states (113 atoms): 786 s on 16 vCPUs (Intel Xeon).", "ωB97M-V single point in our DFT code, with a search for lower electronic states (113 atoms): 966 s on 16 vCPUs (AMD EPYC).", "HSE06-D3(BJ) single point in our DFT code, with a search for lower electronic states (113 atoms): 18 s on one H100.", "ωB97M-V single point in our DFT code, with a search for lower electronic states (113 atoms): 40 s on one H100."]}